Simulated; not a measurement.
{"material": "Fm-3m ZrO₂(110) on Pnma LaYO₃(001)", "family": "junctions of semiconductors and insulators", "design": {"substrate": "LaYO3", "film": "ZrO2 Fm-3m", "fit": 1}, "method": "One abrupt interface between two stoichiometric slabs in vacuum, at 0 K, with the film strained to the substrate. Indices are on the axes of each space group's standard setting. Each crystal was relaxed beforehand in r²SCAN+rVV10 in VASP. The learned potential PET-MAD ranked its faces and endings, and with D3 chose the arrangement, and but for magnetic metals and some other magnets set the film's thinning and inner displacements and each slab's far face, which DFT holds as they are. r²SCAN+rVV10 in our DFT code (PAW, 480 eV, dipole correction) relaxed up to 6 Å on each side of the interface, and the same atoms of each slab alone, for up to three pairs of endings. The values are those of the pair with the highest work of separation less the cost of its two cuts, which is the potential's less what the bare slabs gain in DFT. That pair's bare substrate is then looked up in a table, made once beforehand, of the slabs that this library's calculations relaxed for the same cut of that face. The lowest in the same cell and on the same k-mesh is taken, unless one on another mesh, or in a smaller cell that tiles this one, is clearly lower. Any with more paired anions is passed over. The table's slab is run as it stands, in this cell and on this k-mesh, and here it's 0.09 J/m² lower than the search's own. So the work of separation, the substrate's bare levels and the dipole are that slab's. The bare film is the search's own, and may not be its lowest. The field that carries the joined cell's band edges to the interface is still fitted with the search's own slab. Band edges are those of the unstrained bulk crystals in HSE06, plus any spin–orbit shift, lined up by the atoms' potentials in each slab's middle, and followed to the interface along any field there. The spin–orbit shifts of LaYO₃ and ZrO₂ are from r²SCAN in VASP.", "check_against_measurements": {"summary": "The valence offsets were compared with published measurements on 103 pairs, whatever face was measured, and the conduction offsets on 40, many of them derived from measured gaps. They were 0.91 and 0.93 eV off (root mean square). Half of the valence offsets were within 0.38 eV, but 19 missed by over 1 eV, and the worst by 3.9 eV. Sorted afterwards, those with a face that is said to be made neutral by a partly filled plane, or with a warning of a field, did no better than predicting no change, and those with a gap of over 6 eV were about 1.2 eV off. The work and the dipole are unchecked. About a fifth of the library was added after this comparison: most of its magnets, ordered alloys and semimetals, every crystal of over 24 atoms, and those with Pr, Nd or a noble gas.", "properties": {"valence offset": {"bar": "missed, with a mean error in a change of 0.92 eV, against a bar of 0.35 and 1.76 for predicting no change", "least_change_taken_as_resolved": "0.95 eV"}, "conduction offset": {"bar": "missed, with a mean error in a change of 0.70 eV, against a bar of 0.35 and 1.42 for predicting no change", "least_change_taken_as_resolved": "0.95 eV"}}}, "known_limit": "Our DFT code often warns that a k-mesh, which is shifted off Γ, lacks the crystal's symmetry. For 107 bulk crystals with that warning, the HSE06 gaps were within 0.1 eV of VASP's. Its effect on the slabs is untested.", "warnings": ["Nothing tests how far the two crystals would react in time, or whether this interface could be grown. Other faces, endings or oxygen contents can give very different values."], "caution": "Some of these results are doubtful; see the notes after them.", "substrate": {"formula": "LaYO3", "space_group": "Pnma", "lattice_lengths_A": [6.075, 8.487, 5.868], "face": "(001)", "cells_in_the_ending": 1, "outer_planes_before_relaxing": "O₂, O at 0.4 Å, La₂Y₂ at 1.1 Å, O at 1.9 Å", "on_the_relaxed_bare_face": "each element's outermost atom lies at a depth of 0.0 Å for O, 0.5 Å for La and 0.8 Å for Y", "hse06_gap_eV": 6.29, "r2scan_rvv10_gap_without_spin_orbit_coupling_eV": 4.99, "spin_orbit_coupling_included": true, "bare_ionisation_energy_eV": 6.18, "bare_electron_affinity_eV": -0.12}, "film": {"formula": "ZrO2", "space_group": "Fm-3m", "lattice_lengths_A": [5.081, 5.081, 5.081], "face": "(110)", "cells_in_the_ending": 1, "outer_planes_before_relaxing": "ZrO₂, ZrO₂ at 1.8 Å", "on_the_relaxed_bare_face": "each element's outermost atom lies at a depth of 0.0 Å for O and 0.3 Å for Zr", "note": "The lattice lengths are the unstrained crystal's, and the bare levels the strained film's.", "hse06_gap_eV": 5.0, "r2scan_rvv10_gap_without_spin_orbit_coupling_eV": 3.89, "spin_orbit_coupling_included": true, "bare_ionisation_energy_eV": 6.43, "bare_electron_affinity_eV": 1.43}, "fit": "3 cells of ZrO₂(110) on 1 of LaYO₃(001), with [1-1-2] along [100], in 51.6 Å² and 169 atoms; the film is strained by −2.4% and −3.6% in the plane and +2.7% along its normal", "values": {"valence_offset_eV": 0.36, "conduction_offset_eV": -0.94, "work_of_separation_J_per_m2": 2.4, "shortest_distance_across_A": 2.07, "interface_dipole_eV": 0.61, "alignment": "straddling (type I), with the lower conduction edge in ZrO₂ and the higher valence edge in ZrO₂"}, "standard_errors": {}, "definitions": {"valence_offset_eV": "The film's valence edge less the substrate's.", "conduction_offset_eV": "The film's conduction edge less the substrate's.", "work_of_separation_J_per_m2": "The energy to part the interface into two relaxed slabs, with the film still strained.", "shortest_distance_across_A": "The shortest distance between an atom of the substrate and one of the film.", "interface_dipole_eV": "How far joining raises the film's levels against the substrate's, from where a common vacuum level puts them."}, "search": ["the learned potential PET-MAD, with D3's dispersion, relaxed 32 placings, and has a work of separation of 2.56 J/m² for this one, against its own bare slabs", "LaYO₃ ends, before relaxing and in one cell of its face, in O₂, O at 0.4 Å, La₂Y₂ at 1.1 Å, O at 1.9 Å", "ZrO₂ ends, before relaxing and in one cell of its face, in ZrO₂, ZrO₂ at 1.8 Å"], "other_endings": [], "bonding": "shortest distance across 2.07 Å (Zr–O, the film's atom first); contacts within 1.17 times their covalent radii and 0.7 Å of both atoms' shortest: Zr–O 5.8 per nm² at 2.07–2.12 Å, O–Y 3.9 per nm² at 2.18–2.36 Å, O–La 3.9 per nm² at 2.51 Å", "structure": {"cell_A": [[6.075, 0.0, 0.0], [0.0, 8.487, 0.0], [0.0, 0.0, 53.76]], "symbols": "O O O La Y Y La O O O O O O La Y Y La O O O O O O La Y Y La O O O O O O La Y Y La O O O O O O La Y Y La O O O O O O La Y Y La O O O O O O La Y Y La O O O Zr O O Zr O O Zr O O Zr O O Zr O O Zr O O Zr O O Zr O O Zr O O Zr O O Zr O O Zr O O Zr O O Zr O O Zr O O Zr O O Zr O O Zr O O Zr O O Zr O O Zr O O Zr O O Zr O O Zr O O Zr O O Zr O O Zr O O Zr O O Zr O O Zr O O Zr O O Zr O O Zr O O", "substrate_atoms": 70, "positions_from_the_learned_potential_A": [[2.26, 4.06, 7.11], [2.26, 0.18, 7.1], [0.55, 6.37, 7.51], [3.26, 2.12, 7.81], [0.22, 8.47, 7.97], [0.23, 4.27, 7.97], [2.94, 6.37, 7.63], [5.65, 2.12, 8.11], [4.31, 4.89, 9.0], [4.3, 7.84, 9.0], [1.01, 4.53, 9.92], [1.01, 8.21, 9.92], [2.72, 2.12, 10.05], [5.75, 6.36, 10.68], [3.07, 8.47, 10.78], [3.07, 4.26, 10.78], [0.36, 2.12, 10.96], [3.39, 6.37, 11.56], [4.9, 3.66, 11.94], [4.9, 0.59, 11.94], [1.86, 3.66, 12.62], [1.86, 0.59, 12.62], [0.36, 6.37, 12.98], [3.34, 2.12, 13.65], [0.0, 0.0, 13.75], [0.0, 4.24, 13.75], [2.74, 6.37, 13.84], [5.71, 2.12, 14.51], [4.22, 4.83, 14.87], [4.22, 7.9, 14.87], [1.18, 4.83, 15.55], [1.18, 7.9, 15.55], [2.67, 2.12, 15.92], [5.77, 6.37, 16.59], [3.04, 0.0, 16.68], [3.04, 4.24, 16.68], [0.3, 2.12, 16.77], [3.4, 6.37, 17.44], [4.9, 3.66, 17.81], [4.9, 0.59, 17.81], [1.86, 3.66, 18.49], [1.86, 0.59, 18.49], [0.36, 6.37, 18.85], [3.34, 2.12, 19.52], [0.0, 0.0, 19.61], [0.0, 4.24, 19.61], [2.74, 6.37, 19.71], [5.71, 2.12, 20.38], [4.22, 4.83, 20.74], [4.22, 7.9, 20.74], [1.17, 4.86, 21.41], [1.22, 7.86, 21.38], [2.66, 2.11, 21.76], [5.75, 6.42, 22.42], [3.05, 0.05, 22.52], [2.99, 4.2, 22.58], [0.26, 2.17, 22.67], [3.41, 6.35, 23.23], [4.76, 3.51, 23.76], [5.06, 0.37, 23.5], [1.62, 3.54, 24.26], [1.95, 0.43, 24.46], [0.33, 6.35, 24.83], [3.23, 2.15, 25.6], [6.05, 0.0, 25.43], [5.92, 4.27, 25.56], [2.71, 6.52, 25.41], [5.75, 2.09, 26.18], [3.63, 4.45, 26.26], [4.08, 8.17, 26.33], [4.43, 7.72, 46.39], [0.37, 8.42, 46.65], [2.43, 7.0, 46.66], [1.39, 7.72, 44.93], [1.4, 5.59, 44.76], [5.43, 7.03, 44.76], [4.44, 7.71, 42.85], [0.41, 8.4, 42.92], [2.41, 7.02, 42.92], [1.4, 7.72, 41.09], [1.41, 5.58, 41.09], [5.43, 7.02, 41.09], [4.44, 7.72, 39.24], [0.4, 8.41, 39.24], [2.4, 7.02, 39.24], [1.4, 7.72, 37.4], [1.41, 5.58, 37.4], [5.43, 7.02, 37.4], [4.44, 7.72, 35.55], [0.4, 8.41, 35.55], [2.4, 7.02, 35.55], [1.4, 7.72, 33.71], [1.41, 5.58, 33.71], [5.43, 7.02, 33.71], [4.47, 7.74, 31.91], [0.25, 0.04, 32.1], [2.25, 7.03, 31.84], [1.55, 7.46, 29.57], [1.57, 5.36, 29.91], [5.7, 7.11, 30.12], [4.57, 7.66, 28.28], [0.51, 8.26, 27.72], [2.57, 6.68, 27.91], [0.38, 2.06, 46.39], [2.39, 2.77, 46.65], [4.46, 1.34, 46.66], [3.42, 2.06, 44.93], [3.42, 8.42, 44.76], [1.38, 1.37, 44.76], [0.39, 2.06, 42.85], [2.43, 2.74, 42.92], [4.43, 1.36, 42.92], [3.42, 2.06, 41.09], [3.44, 8.41, 41.09], [1.38, 1.37, 41.09], [0.39, 2.06, 39.24], [2.42, 2.75, 39.24], [4.42, 1.37, 39.24], [3.42, 2.06, 37.4], [3.44, 8.41, 37.4], [1.38, 1.37, 37.4], [0.39, 2.06, 35.55], [2.42, 2.75, 35.55], [4.42, 1.37, 35.55], [3.42, 2.06, 33.71], [3.44, 8.41, 33.71], [1.38, 1.37, 33.71], [0.41, 2.03, 31.86], [2.35, 2.76, 31.81], [4.37, 1.43, 31.71], [3.28, 1.84, 29.99], [3.46, 8.11, 29.97], [1.38, 1.04, 29.96], [0.46, 2.07, 28.17], [2.56, 2.34, 27.96], [4.74, 1.25, 28.7], [2.41, 4.89, 46.39], [4.42, 5.59, 46.65], [0.41, 4.17, 46.66], [5.44, 4.89, 44.93], [5.45, 2.76, 44.76], [3.41, 4.2, 44.76], [2.41, 4.88, 42.85], [4.46, 5.57, 42.92], [0.38, 4.19, 42.92], [5.45, 4.89, 41.09], [5.46, 2.75, 41.09], [3.41, 4.2, 41.09], [2.41, 4.89, 39.24], [4.45, 5.58, 39.24], [0.37, 4.2, 39.24], [5.45, 4.89, 37.4], [5.46, 2.75, 37.4], [3.41, 4.2, 37.4], [2.41, 4.89, 35.55], [4.45, 5.58, 35.55], [0.37, 4.2, 35.55], [5.45, 4.89, 33.71], [5.46, 2.75, 33.71], [3.41, 4.2, 33.71], [2.35, 4.94, 31.94], [4.37, 5.62, 31.77], [0.33, 4.29, 31.97], [5.51, 4.94, 30.12], [0.07, 3.04, 29.9], [3.66, 3.88, 29.9], [2.79, 4.59, 28.18], [4.8, 5.58, 28.31], [0.92, 4.15, 27.45]], "relaxed_positions_A": [[2.26, 4.06, 7.11], [2.26, 0.18, 7.1], [0.55, 6.37, 7.51], [3.26, 2.12, 7.81], [0.22, 8.47, 7.97], [0.23, 4.27, 7.97], [2.94, 6.37, 7.63], [5.65, 2.12, 8.11], [4.31, 4.89, 9.0], [4.3, 7.84, 9.0], [1.01, 4.53, 9.92], [1.01, 8.21, 9.92], [2.72, 2.12, 10.05], [5.75, 6.36, 10.68], [3.07, 8.47, 10.78], [3.07, 4.26, 10.78], [0.36, 2.12, 10.96], [3.39, 6.37, 11.56], [4.9, 3.66, 11.94], [4.9, 0.59, 11.94], [1.86, 3.66, 12.62], [1.86, 0.59, 12.62], [0.36, 6.37, 12.98], [3.34, 2.12, 13.65], [0.0, 0.0, 13.75], [0.0, 4.24, 13.75], [2.74, 6.37, 13.84], [5.71, 2.12, 14.51], [4.22, 4.83, 14.87], [4.22, 7.9, 14.87], [1.18, 4.83, 15.55], [1.18, 7.9, 15.55], [2.67, 2.12, 15.92], [5.77, 6.37, 16.59], [3.04, 0.0, 16.68], [3.04, 4.24, 16.68], [0.3, 2.12, 16.77], [3.4, 6.37, 17.44], [4.9, 3.66, 17.81], [4.9, 0.59, 17.81], [1.86, 3.66, 18.49], [1.86, 0.59, 18.49], [0.36, 6.37, 18.85], [3.34, 2.12, 19.52], [0.0, 0.0, 19.61], [0.0, 4.24, 19.61], [2.74, 6.37, 19.71], [5.71, 2.12, 20.38], [4.22, 4.83, 20.74], [4.22, 7.9, 20.74], [1.15, 4.83, 21.44], [1.21, 7.88, 21.4], [2.66, 2.12, 21.78], [5.76, 6.41, 22.43], [3.05, 0.05, 22.52], [3.0, 4.21, 22.58], [0.26, 2.18, 22.66], [3.4, 6.36, 23.23], [4.76, 3.54, 23.77], [5.03, 0.41, 23.54], [1.63, 3.56, 24.27], [1.95, 0.44, 24.46], [0.33, 6.35, 24.83], [3.24, 2.15, 25.57], [6.06, 0.0, 25.43], [5.92, 4.28, 25.57], [2.71, 6.52, 25.41], [5.76, 2.09, 26.2], [3.64, 4.45, 26.27], [4.09, 8.17, 26.34], [4.44, 7.71, 46.41], [0.38, 8.42, 46.67], [2.44, 7.0, 46.68], [1.41, 7.71, 44.95], [1.41, 5.58, 44.78], [5.44, 7.02, 44.78], [4.45, 7.71, 42.87], [0.42, 8.4, 42.94], [2.42, 7.01, 42.94], [1.41, 7.71, 41.11], [1.42, 5.57, 41.11], [5.45, 7.02, 41.11], [4.45, 7.71, 39.26], [0.41, 8.4, 39.26], [2.41, 7.02, 39.26], [1.41, 7.71, 37.42], [1.42, 5.57, 37.42], [5.45, 7.02, 37.42], [4.45, 7.71, 35.57], [0.41, 8.4, 35.57], [2.41, 7.02, 35.57], [1.41, 7.71, 33.73], [1.42, 5.57, 33.73], [5.45, 7.02, 33.73], [4.48, 7.74, 31.91], [0.26, 0.04, 32.12], [2.26, 7.03, 31.86], [1.55, 7.46, 29.56], [1.58, 5.37, 29.92], [5.7, 7.12, 30.14], [4.58, 7.66, 28.29], [0.52, 8.26, 27.73], [2.58, 6.68, 27.92], [0.39, 2.05, 46.41], [2.41, 2.76, 46.67], [4.47, 1.34, 46.68], [3.43, 2.06, 44.95], [3.44, 8.41, 44.78], [1.39, 1.36, 44.78], [0.4, 2.05, 42.87], [2.44, 2.74, 42.94], [4.45, 1.35, 42.94], [3.44, 2.05, 41.11], [3.45, 8.4, 41.11], [1.4, 1.36, 41.11], [0.4, 2.05, 39.26], [2.44, 2.74, 39.26], [4.43, 1.36, 39.26], [3.44, 2.05, 37.42], [3.45, 8.4, 37.42], [1.4, 1.36, 37.42], [0.4, 2.05, 35.57], [2.44, 2.74, 35.57], [4.43, 1.36, 35.57], [3.44, 2.05, 33.73], [3.45, 8.4, 33.73], [1.4, 1.36, 33.73], [0.42, 2.03, 31.86], [2.36, 2.76, 31.83], [4.38, 1.42, 31.72], [3.29, 1.84, 29.99], [3.45, 8.11, 29.98], [1.39, 1.04, 29.98], [0.47, 2.07, 28.17], [2.57, 2.34, 27.98], [4.76, 1.24, 28.72], [2.42, 4.88, 46.41], [4.43, 5.59, 46.67], [0.42, 4.17, 46.68], [5.46, 4.88, 44.95], [5.46, 2.75, 44.78], [3.42, 4.19, 44.78], [2.42, 4.88, 42.87], [4.47, 5.57, 42.94], [0.4, 4.18, 42.94], [5.46, 4.88, 41.11], [5.47, 2.74, 41.11], [3.42, 4.19, 41.11], [2.42, 4.88, 39.26], [4.46, 5.57, 39.26], [0.38, 4.19, 39.26], [5.46, 4.88, 37.42], [5.47, 2.74, 37.42], [3.42, 4.19, 37.42], [2.42, 4.88, 35.57], [4.46, 5.57, 35.57], [0.38, 4.19, 35.57], [5.46, 4.88, 33.73], [5.47, 2.74, 33.73], [3.42, 4.19, 33.73], [2.36, 4.93, 31.94], [4.37, 5.62, 31.79], [0.34, 4.28, 31.98], [5.52, 4.95, 30.13], [0.07, 3.04, 29.9], [3.67, 3.89, 29.92], [2.8, 4.59, 28.19], [4.82, 5.59, 28.32], [0.92, 4.14, 27.46]], "largest_force_eV_per_A": 0.045}, "notes_on_the_results": {"warnings": ["In the slab of ZrO₂, the elements' potentials have shifted from the bulk's by amounts that differ by 0.37 eV, and their mean places its edges.", "The method joins the film to the table's slab again only where under 0.5 J/m² of work is left, so this joined cell is the search's own, and may not be the lowest. A lower one would have a higher work, and could have another line-up and dipole.", "The comparison with measurements had each search's own bare slabs and joined cell, so it doesn't test a work that is found this way.", "The comparison with measurements had no search of the whole zone, and took every spin–orbit shift from r²SCAN, so it doesn't test how the edges of LaYO₃ are found here."]}, "run_times": ["structure search with the learned potential PET-MAD and D3 (169 atoms): 420 s on 16 vCPUs (AMD EPYC).", "r²SCAN+rVV10 potentials and edges of a bulk crystal in our DFT code, 2 runs (3 to 20 atoms): 3 to 8 s each on 16 vCPUs (AMD EPYC).", "HSE06 band edges of a bulk crystal in our DFT code (20 atoms): 29 s on 60 vCPUs (AMD EPYC).", "HSE06 band edges of a bulk crystal in our DFT code (3 atoms): 7 s on 16 vCPUs (Intel Xeon).", "r²SCAN+rVV10 relaxation of a slab in our DFT code, 3 runs (70 to 169 atoms): 93 to 924 s each on 16 vCPUs (Intel Xeon).", "r²SCAN+rVV10 single point of a slab in our DFT code, 3 runs (70 to 169 atoms): 148 to 338 s each on 16 vCPUs (Intel Xeon).", "r²SCAN+rVV10 single point of the table's slab in our DFT code (70 atoms): 47 s on 16 vCPUs (AMD EPYC).", "HSE06 band edges of LaYO₃, at listed points and over the zone, in our DFT code (20 atoms): 23 s on 16 vCPUs (AMD EPYC).", "HSE06 band edges of ZrO₂, at listed points and over the zone, in our DFT code (3 atoms): 10 s on 16 vCPUs (Intel Xeon)."]}